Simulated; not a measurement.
{"material": "Fm-3m TbTe(100) on I4/mmm Ba₂ZrS₄(001)", "family": "metals on semiconductors and insulators", "design": {"substrate": "Ba2ZrS4", "film": "TbTe", "fit": 1}, "method": "One abrupt interface between two stoichiometric slabs in vacuum, at 0 K, with the film strained to the substrate. Indices are on the axes of each space group's standard setting. Each crystal was relaxed beforehand in r²SCAN+rVV10 in VASP. The learned potential PET-MAD ranked its faces and endings, and with D3 chose the arrangement, and but for magnetic metals and some other magnets set the film's thinning and inner displacements and each slab's far face, which DFT holds as they are. r²SCAN+rVV10 in our DFT code (PAW, 480 eV, dipole correction) relaxed up to 6 Å on each side of the interface, and the same atoms of each slab alone, for up to three pairs of endings. The values are those of the pair with the highest work of separation less the cost of its two cuts, which is the potential's less what the bare slabs gain in DFT. Band edges are those of the unstrained bulk crystals in HSE06, plus any spin–orbit shift from r²SCAN in VASP, lined up by the atoms' potentials in each slab's middle, and followed to the interface along any field there.", "check_against_measurements": {"summary": "The barriers were compared with published measurements on 249 pairs, whatever face was measured and with a pair's two barriers related by its measured gap, and were 0.45 eV off for electrons and 0.53 for holes (root mean square), with the largest misses on wide gaps. Their differences between two substrates under one metal beat predicting none, though for electrons only narrowly without the gaps of over 5 eV, but those between two metals on one substrate didn't: they were 0.44 eV off against 0.38, though 70% of those measured at 0.2 eV or more had the right sign. The works were compared with those of 62 pairs, mostly from liquid drops on ceramics or glass and then raised by 28% (the median by which the solid metals' calculated surface energies exceed their liquids' measured surface tensions), and were 0.76 J/m² too high on average, most of all on nitrides, SiC and diamond, and their differences were worse than predicting none (1.04 against 0.54 J/m²). The dipole is unchecked. Where two metals' barriers were calculated to differ by 0.65 eV or more, the measured difference was typically a third of that, so a ranking of metals is the calculation's, and may not hold in real contacts. The 25 electron barriers that were calculated at 0.6 eV or less, with 1.5 eV or more for holes, were 0.5 eV too low on average. About a fifth of the library was added after this comparison: most of its magnets, ordered alloys and semimetals, every crystal of over 24 atoms, and those with Pr, Nd or a noble gas. Eleven electron barriers with those metals, seven of them Cr's, were then 0.77 eV off, or 0.43 without Cr on BN, which was 2.2 eV too low. Three more were stopped unfinished.", "properties": {"electron barrier": {"bar": "missed, with an error in a change of substrate of 0.63 eV, against a bar of 0.40 and 1.31 for predicting no change", "least_change_taken_as_resolved": "0.65 eV"}, "hole barrier": {"bar": "missed, with an error in a change of substrate of 0.80 eV, against a bar of 0.40 and 1.71 for predicting no change", "least_change_taken_as_resolved": "0.8 eV"}}, "failed": {"a barrier's change between two metals on one substrate": "an error of 0.44 eV, against a bar of 0.40 and 0.38 for predicting no change", "work of separation": "an error in a change of 1.04 J/m², against a bar of 0.45 and 0.54 for predicting no change"}}, "known_limit": "Against measurements of liquid metals on crystals with a gap, this method's works of separation did worse than predicting no change. They are those of ideal, clean faces, and can be many times the measured ones, above all on diamond, SiC and nitrides. Where our DFT code holds a lanthanide's 4f shell in the core, it uses pslibrary's PAW files with an added f projector. That projector was set by agreement with VASP, so a repeat in VASP isn't wholly independent. Our DFT code often warns that a k-mesh, which is shifted off Γ, lacks the crystal's symmetry. For 107 bulk crystals with that warning, the HSE06 gaps were within 0.1 eV of VASP's. Its effect on the slabs is untested.", "warnings": ["The 4f electrons of Tb are held in the core, as for a trivalent atom, by pslibrary's PAW files with an added f projector that was set by agreement with VASP.", "Nothing tests how far the two crystals would react in time, or whether this interface could be grown. Other faces, endings or oxygen contents can give very different values."], "caution": "Some of these results are doubtful; see the notes after them.", "substrate": {"formula": "Ba2ZrS4", "space_group": "I4/mmm", "lattice_lengths_A": [4.958, 4.958, 15.764], "face": "(001)", "cells_in_the_ending": 1, "outer_planes_before_relaxing": "S, Ba at 0.3 Å, ZrS₂ at 2.6 Å", "on_the_relaxed_bare_face": "each element's outermost atom lies at a depth of 0.0 Å for S, 0.4 Å for Ba and 2.5 Å for Zr", "hse06_gap_eV": 1.36, "r2scan_rvv10_gap_without_spin_orbit_coupling_eV": 0.9, "spin_orbit_coupling_included": true, "bare_ionisation_energy_eV": 4.93, "bare_electron_affinity_eV": 3.56}, "film": {"formula": "TbTe", "space_group": "Fm-3m", "lattice_lengths_A": [6.145, 6.145, 6.145], "face": "(100)", "cells_in_the_ending": 1, "outer_planes_before_relaxing": "TbTe, TbTe at 3.1 Å", "on_the_relaxed_bare_face": "each element's outermost atom lies at a depth of 0.0 Å for Te and 0.6 Å for Tb", "note": "The lattice lengths are the unstrained crystal's, and the bare levels the strained film's.", "bare_work_function_eV": 3.13}, "fit": "5 cells of TbTe(100) on 4 of Ba₂ZrS₄(001), with [031] along [010], in 98.3 Å² and 124 atoms; the film is strained by +2.1% and +2.1% in the plane and −0.4% along its normal", "values": {"electron_barrier_eV": -0.88, "hole_barrier_eV": 2.24, "work_of_separation_J_per_m2": 0.77, "shortest_distance_across_A": 2.63, "interface_dipole_eV": 0.45}, "standard_errors": {"electron_barrier_eV": 0.88, "hole_barrier_eV": 0.88, "interface_dipole_eV": 0.88}, "definitions": {"electron_barrier_eV": "The substrate's conduction edge less the Fermi level.", "hole_barrier_eV": "The Fermi level less the substrate's valence edge.", "work_of_separation_J_per_m2": "The energy to part the interface into two relaxed slabs, with the film still strained.", "shortest_distance_across_A": "The shortest distance between an atom of the substrate and one of the film.", "interface_dipole_eV": "How far joining raises the film's levels against the substrate's, from where a common vacuum level puts them.", "standard_errors": "Rough allowances for tied endings, a field in a slab, charge in r²SCAN's bands or a semimetal's gap on the k-mesh. They aren't statistical, and leave out the method's own error."}, "search": ["the learned potential PET-MAD, with D3's dispersion, relaxed 32 placings, and has a work of separation of 0.73 J/m² for this one", "Ba₂ZrS₄ ends, before relaxing and in one cell of its face, in S, Ba at 0.3 Å, ZrS₂ at 2.6 Å", "TbTe ends, before relaxing and in one cell of its face, in TbTe, TbTe at 3.1 Å", "the potential has no spin, and was given Y in place of Tb"], "other_endings": [], "bonding": "shortest distance across 2.63 Å (Tb–S, the film's atom first); contacts within 1.17 times their covalent radii and 0.7 Å of both atoms' shortest: Tb–S 4.1 per nm² at 2.63 Å, Te–Ba 5.1 per nm² at 3.49–4.00 Å, Tb–Ba 1.0 per nm² at 3.77 Å", "structure": {"cell_A": [[9.917, 0.0, 0.0], [0.0, 9.917, 0.0], [0.0, 0.0, 48.0]], "symbols": "S Ba Zr S S Ba S S Ba Zr S S Ba S S Ba Zr S S Ba S S Ba Zr S S Ba S S Ba Zr S S Ba S S Ba Zr S S Ba S S Ba Zr S S Ba S S Ba Zr S S Ba S S Ba Zr S S Ba S S Ba Zr S S Ba S S Ba Zr S S Ba S S Ba Zr S S Ba S Tb Te Tb Te Tb Te Tb Te Tb Te Tb Te Tb Te Tb Te Tb Te Tb Te Tb Te Tb Te Tb Te Tb Te Tb Te Tb Te Tb Te Tb Te Tb Te Tb Te", "substrate_atoms": 84, "positions_from_the_learned_potential_A": [[4.95, 4.95, 7.41], [2.49, 2.48, 7.84], [4.96, 4.96, 9.94], [2.48, 4.96, 9.98], [4.96, 2.48, 9.98], [2.48, 2.48, 12.21], [0.0, 0.0, 12.56], [2.48, 2.48, 15.28], [0.0, 0.0, 15.62], [2.48, 2.48, 17.86], [4.96, 2.48, 17.86], [2.48, 4.96, 17.86], [4.96, 4.96, 20.1], [2.48, 2.48, 20.44], [4.96, 4.96, 23.16], [2.48, 2.48, 23.51], [0.04, 0.06, 25.67], [2.53, 9.87, 25.87], [0.03, 2.54, 25.66], [2.47, 2.48, 27.77], [0.06, 0.51, 28.4], [4.95, 9.91, 7.41], [2.49, 7.44, 7.84], [4.96, 9.91, 9.94], [2.48, 9.91, 9.98], [4.96, 7.44, 9.98], [2.48, 7.44, 12.21], [0.0, 4.96, 12.56], [2.48, 7.44, 15.28], [0.0, 4.96, 15.62], [2.48, 7.44, 17.86], [4.96, 7.44, 17.86], [2.48, 9.92, 17.86], [4.96, 9.92, 20.1], [2.48, 7.44, 20.44], [4.96, 9.92, 23.16], [2.48, 7.44, 23.51], [9.85, 5.0, 25.67], [2.43, 5.0, 25.87], [0.05, 7.49, 25.88], [2.52, 7.43, 27.82], [9.4, 5.01, 28.4], [9.91, 4.95, 7.41], [7.44, 2.48, 7.84], [0.0, 4.96, 9.94], [7.44, 4.96, 9.98], [0.01, 2.48, 9.98], [7.44, 2.48, 12.21], [4.96, 0.0, 12.56], [7.44, 2.48, 15.28], [4.96, 0.0, 15.62], [7.44, 2.48, 17.86], [9.92, 2.48, 17.86], [7.44, 4.96, 17.86], [9.92, 4.96, 20.1], [7.44, 2.48, 20.44], [9.92, 4.96, 23.16], [7.44, 2.48, 23.51], [5.03, 9.87, 25.67], [7.5, 9.88, 25.67], [4.93, 2.42, 25.67], [7.43, 2.48, 27.69], [5.45, 9.84, 28.39], [9.91, 9.91, 7.41], [7.44, 7.44, 7.84], [0.0, 9.91, 9.94], [7.44, 9.91, 9.98], [0.01, 7.44, 9.98], [7.44, 7.44, 12.21], [4.96, 4.96, 12.56], [7.44, 7.44, 15.28], [4.96, 4.96, 15.62], [7.44, 7.44, 17.86], [9.92, 7.44, 17.86], [7.44, 9.92, 17.86], [9.92, 9.92, 20.1], [7.44, 7.44, 20.44], [9.92, 9.92, 23.16], [7.44, 7.44, 23.51], [4.92, 4.89, 25.67], [7.38, 4.99, 25.66], [4.93, 7.38, 25.86], [7.44, 7.44, 27.77], [4.89, 4.46, 28.39], [5.51, 6.53, 40.06], [6.5, 9.5, 40.59], [6.51, 9.49, 37.48], [5.51, 6.52, 37.14], [5.32, 6.46, 34.12], [6.43, 9.42, 34.2], [6.08, 9.62, 30.96], [5.54, 6.67, 31.09], [7.5, 2.56, 40.06], [8.49, 5.53, 40.59], [8.49, 5.53, 37.48], [7.49, 2.55, 37.14], [7.4, 2.46, 34.19], [8.39, 5.44, 34.2], [8.77, 5.23, 30.96], [7.42, 2.47, 31.14], [1.55, 4.54, 40.06], [2.54, 7.52, 40.59], [2.54, 7.51, 37.48], [1.54, 4.54, 37.14], [1.49, 4.51, 34.11], [2.44, 7.42, 34.51], [2.45, 7.43, 31.64], [1.7, 4.34, 31.08], [3.53, 0.58, 40.06], [4.52, 3.55, 40.59], [4.52, 3.54, 37.48], [3.53, 0.57, 37.14], [3.39, 0.39, 34.12], [4.45, 3.45, 34.19], [4.65, 3.82, 30.95], [3.22, 0.59, 31.09], [9.48, 8.51, 40.06], [0.55, 1.57, 40.59], [0.55, 1.56, 37.48], [9.48, 8.5, 37.14], [9.46, 8.4, 34.11], [0.46, 1.5, 34.2], [0.27, 1.13, 30.96], [9.29, 8.19, 31.08]], "relaxed_positions_A": [[4.95, 4.95, 7.41], [2.49, 2.48, 7.84], [4.96, 4.96, 9.94], [2.48, 4.96, 9.98], [4.96, 2.48, 9.98], [2.48, 2.48, 12.21], [0.0, 0.0, 12.56], [2.48, 2.48, 15.28], [0.0, 0.0, 15.62], [2.48, 2.48, 17.86], [4.96, 2.48, 17.86], [2.48, 4.96, 17.86], [4.96, 4.96, 20.1], [2.48, 2.48, 20.44], [4.96, 4.96, 23.16], [2.48, 2.48, 23.51], [0.03, 0.06, 25.66], [2.53, 9.87, 25.88], [0.02, 2.54, 25.66], [2.48, 2.48, 27.71], [0.08, 0.56, 28.43], [4.95, 9.91, 7.41], [2.49, 7.44, 7.84], [4.96, 9.91, 9.94], [2.48, 9.91, 9.98], [4.96, 7.44, 9.98], [2.48, 7.44, 12.21], [0.0, 4.96, 12.56], [2.48, 7.44, 15.28], [0.0, 4.96, 15.62], [2.48, 7.44, 17.86], [4.96, 7.44, 17.86], [2.48, 9.92, 17.86], [4.96, 9.92, 20.1], [2.48, 7.44, 20.44], [4.96, 9.92, 23.16], [2.48, 7.44, 23.51], [9.85, 4.99, 25.66], [2.43, 5.0, 25.89], [0.05, 7.49, 25.88], [2.48, 7.44, 27.83], [9.35, 5.03, 28.43], [9.91, 4.95, 7.41], [7.44, 2.48, 7.84], [0.0, 4.96, 9.94], [7.44, 4.96, 9.98], [0.01, 2.48, 9.98], [7.44, 2.48, 12.21], [4.96, 0.0, 12.56], [7.44, 2.48, 15.28], [4.96, 0.0, 15.62], [7.44, 2.48, 17.86], [9.92, 2.48, 17.86], [7.44, 4.96, 17.86], [9.92, 4.96, 20.1], [7.44, 2.48, 20.44], [9.92, 4.96, 23.16], [7.44, 2.48, 23.51], [5.02, 9.88, 25.66], [7.5, 9.9, 25.66], [4.94, 2.42, 25.66], [7.44, 2.48, 27.68], [5.51, 9.84, 28.43], [9.91, 9.91, 7.41], [7.44, 7.44, 7.84], [0.0, 9.91, 9.94], [7.44, 9.91, 9.98], [0.01, 7.44, 9.98], [7.44, 7.44, 12.21], [4.96, 4.96, 12.56], [7.44, 7.44, 15.28], [4.96, 4.96, 15.62], [7.44, 7.44, 17.86], [9.92, 7.44, 17.86], [7.44, 9.92, 17.86], [9.92, 9.92, 20.1], [7.44, 7.44, 20.44], [9.92, 9.92, 23.16], [7.44, 7.44, 23.51], [4.93, 4.9, 25.66], [7.38, 4.98, 25.66], [4.91, 7.39, 25.88], [7.44, 7.44, 27.71], [4.88, 4.39, 28.43], [5.45, 6.44, 40.11], [6.44, 9.42, 40.65], [6.44, 9.41, 37.54], [5.45, 6.44, 37.2], [5.36, 6.5, 34.17], [6.45, 9.43, 34.23], [6.18, 9.56, 30.96], [5.52, 6.62, 31.12], [7.43, 2.48, 40.11], [8.42, 5.45, 40.65], [8.43, 5.44, 37.54], [7.43, 2.47, 37.2], [7.43, 2.48, 34.26], [8.4, 5.43, 34.23], [8.68, 5.3, 30.96], [7.43, 2.47, 31.17], [1.48, 4.46, 40.11], [2.47, 7.44, 40.65], [2.48, 7.43, 37.54], [1.48, 4.46, 37.2], [1.52, 4.53, 34.17], [2.46, 7.43, 34.51], [2.47, 7.43, 31.6], [1.65, 4.38, 31.12], [3.47, 0.49, 40.11], [4.46, 3.47, 40.65], [4.46, 3.46, 37.54], [3.46, 0.49, 37.2], [3.4, 0.41, 34.17], [4.47, 3.45, 34.23], [4.6, 3.73, 30.96], [3.29, 0.57, 31.12], [9.42, 8.43, 40.11], [0.49, 1.49, 40.65], [0.49, 1.48, 37.54], [9.41, 8.42, 37.2], [9.48, 8.37, 34.17], [0.47, 1.49, 34.23], [0.34, 1.22, 30.96], [9.33, 8.25, 31.11]], "largest_force_eV_per_A": 0.021}, "notes_on_the_results": {"warnings": ["The Fermi level has reached r²SCAN's own conduction band, whose carriers hold it back, so the barriers are less sure. The edges are read just behind the relaxed atoms.", "A negative barrier's size isn't reliable, since the edges were corrected after the charge had settled, and the k-mesh misses the band's extremum. It means that there is little or no barrier, and that the other is about the gap."]}, "run_times": ["structure search with the learned potential PET-MAD and D3 (124 atoms): 157 s on 16 vCPUs (AMD EPYC).", "r²SCAN+rVV10 potentials and edges of a bulk crystal in our DFT code (7 atoms): 7 s on 16 vCPUs (AMD EPYC).", "HSE06 band edges of a bulk crystal in our DFT code (7 atoms): 10 s on 16 vCPUs (AMD EPYC).", "r²SCAN+rVV10 relaxation of a slab in our DFT code, 3 runs (40 to 124 atoms): 36 to 1,490 s each on 16 vCPUs (AMD EPYC, Intel Xeon).", "r²SCAN+rVV10 single point of a slab in our DFT code, 3 runs (40 to 124 atoms): 61 to 257 s each on 16 vCPUs (AMD EPYC)."]}